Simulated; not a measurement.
{"material": "I4/mcm Ta₂B(001) on P4/nmm PrOBr(001)", "family": "metals on semiconductors and insulators", "design": {"substrate": "PrOBr", "film": "Ta2B", "fit": 1}, "method": "One abrupt interface between two stoichiometric slabs in vacuum, at 0 K, with the film strained to the substrate. Indices are on the axes of each space group's standard setting. Each crystal was relaxed beforehand in r²SCAN+rVV10 in VASP. The learned potential PET-MAD ranked its faces and endings, and with D3 chose the arrangement, and but for magnetic metals and some other magnets set the film's thinning and inner displacements and each slab's far face, which DFT holds as they are. r²SCAN+rVV10 in our DFT code (PAW, 480 eV, dipole correction) relaxed up to 6 Å on each side of the interface, and the same atoms of each slab alone, for up to three pairs of endings. The values are those of the pair with the highest work of separation less the cost of its two cuts, which is the potential's less what the bare slabs gain in DFT. Band edges are those of the unstrained bulk crystals in HSE06, plus any spin–orbit shift from r²SCAN in VASP, lined up by the atoms' potentials in each slab's middle, and followed to the interface along any field there.", "check_against_measurements": {"summary": "The barriers were compared with published measurements on 249 pairs, whatever face was measured and with a pair's two barriers related by its measured gap, and were 0.45 eV off for electrons and 0.53 for holes (root mean square), with the largest misses on wide gaps. Their differences between two substrates under one metal beat predicting none, though for electrons only narrowly without the gaps of over 5 eV, but those between two metals on one substrate didn't: they were 0.44 eV off against 0.38, though 70% of those measured at 0.2 eV or more had the right sign. The works were compared with those of 62 pairs, mostly from liquid drops on ceramics or glass and then raised by 28% (the median by which the solid metals' calculated surface energies exceed their liquids' measured surface tensions), and were 0.76 J/m² too high on average, most of all on nitrides, SiC and diamond, and their differences were worse than predicting none (1.04 against 0.54 J/m²). The dipole is unchecked. Where two metals' barriers were calculated to differ by 0.65 eV or more, the measured difference was typically a third of that, so a ranking of metals is the calculation's, and may not hold in real contacts. The 25 electron barriers that were calculated at 0.6 eV or less, with 1.5 eV or more for holes, were 0.5 eV too low on average. About a fifth of the library was added after this comparison: most of its magnets, ordered alloys and semimetals, every crystal of over 24 atoms, and those with Pr, Nd or a noble gas. Eleven electron barriers with those metals, seven of them Cr's, were then 0.77 eV off, or 0.43 without Cr on BN, which was 2.2 eV too low. Three more were stopped unfinished.", "properties": {"electron barrier": {"bar": "missed, with an error in a change of substrate of 0.63 eV, against a bar of 0.40 and 1.31 for predicting no change", "least_change_taken_as_resolved": "0.65 eV"}, "hole barrier": {"bar": "missed, with an error in a change of substrate of 0.80 eV, against a bar of 0.40 and 1.71 for predicting no change", "least_change_taken_as_resolved": "0.8 eV"}}, "failed": {"a barrier's change between two metals on one substrate": "an error of 0.44 eV, against a bar of 0.40 and 0.38 for predicting no change", "work of separation": "an error in a change of 1.04 J/m², against a bar of 0.45 and 0.54 for predicting no change"}}, "known_limit": "Against measurements of liquid metals on crystals with a gap, this method's works of separation did worse than predicting no change. They are those of ideal, clean faces, and can be many times the measured ones, above all on diamond, SiC and nitrides.", "warnings": ["The 4f electrons of Pr are held in the core, as for a trivalent atom, by pslibrary's PAW files with an added f projector that was set by agreement with VASP.", "In real PrOBr, 4f levels can lie inside this gap, which may then be narrower by over 1 eV, with a higher valence edge, and neither code has them.", "Nothing tests how far the two crystals would react in time, or whether this interface could be grown. Other faces, endings or oxygen contents can give very different values."], "substrate": {"formula": "PrOBr", "space_group": "P4/nmm", "lattice_lengths_A": [4.102, 4.102, 7.367], "face": "(001)", "cells_in_the_ending": 1, "outer_planes_before_relaxing": "Br, Pr at 1.5 Å, O₂ at 2.7 Å", "on_the_relaxed_bare_face": "each element's outermost atom lies at a depth of 0.0 Å for Br, 1.6 Å for Pr and 2.8 Å for O", "hse06_gap_eV": 5.38, "r2scan_rvv10_gap_without_spin_orbit_coupling_eV": 4.8, "spin_orbit_coupling_included": true, "bare_ionisation_energy_eV": 7.69, "bare_electron_affinity_eV": 2.32}, "film": {"formula": "Ta2B", "space_group": "I4/mcm", "lattice_lengths_A": [5.768, 5.768, 4.861], "face": "(001)", "cells_in_the_ending": 1, "outer_planes_before_relaxing": "Ta₄, B₂ at 1.2 Å, Ta₄ at 2.4 Å", "on_the_relaxed_bare_face": "each element's outermost atom lies at a depth of 0.0 Å for Ta and 1.1 Å for B", "note": "The lattice lengths are the unstrained crystal's, and the bare levels the strained film's.", "bare_work_function_eV": 5.0}, "fit": "1 cell of Ta₂B(001) on 2 of PrOBr(001), with [100] along [110], in 33.7 Å² and 66 atoms; the film is strained by +0.6% and +0.6% in the plane and −0.4% along its normal", "values": {"electron_barrier_eV": 1.14, "hole_barrier_eV": 4.23, "work_of_separation_J_per_m2": 0.74, "shortest_distance_across_A": 2.9, "interface_dipole_eV": 1.54}, "standard_errors": {}, "definitions": {"electron_barrier_eV": "The substrate's conduction edge less the Fermi level.", "hole_barrier_eV": "The Fermi level less the substrate's valence edge.", "work_of_separation_J_per_m2": "The energy to part the interface into two relaxed slabs, with the film still strained.", "shortest_distance_across_A": "The shortest distance between an atom of the substrate and one of the film.", "interface_dipole_eV": "How far joining raises the film's levels against the substrate's, from where a common vacuum level puts them."}, "search": ["the learned potential PET-MAD, with D3's dispersion, relaxed 30 placings of 3 pairs of endings, and has a work of separation of 0.91 J/m² for this one", "PrOBr ends, before relaxing and in one cell of its face, in Br, Pr at 1.5 Å, O₂ at 2.7 Å", "Ta₂B ends, before relaxing and in one cell of its face, in Ta₄, B₂ at 1.2 Å, Ta₄ at 2.4 Å", "the potential has no spin, and was given La in place of Pr"], "other_endings": ["in the same DFT with Ta₂B ending in B₂, Ta₄ at 1.2 Å, B₂ at 2.4 Å, which ranks 0.28 J/m² behind: electron barrier 2.18 eV, hole barrier 3.20 eV, dipole +0.98 eV and work of separation 0.49 J/m², with a bare work function of 5.48 eV for Ta₂B and Ta–Br nearest across (its joined cell's furthest atom, of B, moved 0.54 Å)", "in the same DFT with Ta₂B ending in B, Ta₄ at 1.2 Å, B₂ at 2.4 Å (the cut goes through a plane of B₂, and leaves it partly filled, with B), which ranks 0.38 J/m² behind: electron barrier 1.74 eV, hole barrier 3.64 eV, dipole +1.17 eV and work of separation 0.37 J/m², with a bare work function of 5.22 eV for Ta₂B and Ta–Br nearest across (its joined cell's furthest atom, of B, moved 0.56 Å)"], "bonding": "shortest distance across 2.90 Å (Ta–Br, the film's atom first); contacts within 1.17 times their covalent radii and 0.7 Å of both atoms' shortest: Ta–Br 23.8 per nm² at 2.90 Å", "structure": {"cell_A": [[4.102, 4.102, 0.0], [-4.102, 4.102, 0.0], [0.0, 0.0, 46.08]], "symbols": "Br Pr O O Pr Br Br Pr O O Pr Br Br Pr O O Pr Br Br Pr O O Pr Br Br Pr O O Pr Br Br Pr O O Pr Br B B Ta Ta Ta Ta B B Ta Ta Ta Ta B B Ta Ta Ta Ta B B Ta Ta Ta Ta B B Ta Ta Ta Ta", "substrate_atoms": 36, "positions_from_the_learned_potential_A": [[-2.05, 4.1, 6.75], [0.0, 2.05, 8.35], [-4.1, 4.1, 9.57], [-2.05, 6.15, 9.57], [-2.05, 4.1, 10.79], [0.0, 2.05, 12.3], [-2.05, 4.1, 14.31], [0.0, 2.05, 15.8], [0.0, 0.0, 16.98], [2.05, 2.05, 16.98], [-2.05, 4.1, 18.17], [0.0, 2.05, 19.66], [-2.05, 4.1, 21.67], [-0.0, 2.05, 23.09], [-4.1, 4.1, 24.37], [-2.05, 6.15, 24.37], [-2.05, 4.1, 25.52], [0.0, 2.05, 27.11], [2.05, 4.1, 6.75], [0.0, 6.15, 8.35], [0.01, 4.1, 9.57], [-2.05, 2.05, 9.57], [2.05, 4.1, 10.79], [0.0, 6.15, 12.3], [2.05, 4.1, 14.31], [0.0, 6.15, 15.8], [0.0, 4.1, 16.98], [-2.05, 2.05, 16.98], [2.05, 4.1, 18.17], [0.0, 6.15, 19.66], [2.05, 4.1, 21.67], [-0.0, 6.15, 23.09], [0.0, 4.1, 24.37], [2.05, 6.15, 24.37], [2.05, 4.1, 25.52], [-0.0, 6.15, 27.11], [0.0, 6.15, 39.33], [0.01, 2.05, 39.33], [-2.05, 5.49, 38.7], [-2.05, 2.71, 38.7], [0.66, 4.1, 38.7], [3.45, 4.1, 38.7], [0.0, 2.05, 37.51], [0.0, 6.15, 37.5], [2.06, 5.48, 36.27], [2.05, 2.72, 36.27], [-3.42, 4.1, 36.27], [-0.67, 4.1, 36.27], [0.0, 6.15, 35.03], [0.0, 2.05, 35.02], [-2.05, 5.46, 33.85], [-2.05, 2.74, 33.85], [0.7, 4.1, 33.84], [3.41, 4.1, 33.85], [0.0, 2.05, 32.63], [0.0, 6.15, 32.64], [2.05, 5.5, 31.42], [2.05, 2.71, 31.43], [-3.44, 4.1, 31.42], [-0.66, 4.1, 31.43], [0.0, 6.15, 30.24], [0.0, 2.05, 30.25], [-2.05, 5.53, 29.03], [-2.05, 2.67, 29.03], [0.63, 4.1, 29.04], [3.49, 4.1, 29.03]], "relaxed_positions_A": [[-2.05, 4.1, 6.75], [0.0, 2.05, 8.35], [-4.1, 4.1, 9.57], [-2.05, 6.15, 9.57], [-2.05, 4.1, 10.79], [0.0, 2.05, 12.3], [-2.05, 4.1, 14.31], [0.0, 2.05, 15.8], [0.0, 0.0, 16.98], [2.05, 2.05, 16.98], [-2.05, 4.1, 18.17], [0.0, 2.05, 19.66], [-2.05, 4.1, 21.67], [0.0, 2.05, 23.17], [-4.1, 4.1, 24.37], [-2.05, 6.15, 24.37], [-2.05, 4.1, 25.54], [0.0, 2.05, 27.04], [2.05, 4.1, 6.75], [0.0, 6.15, 8.35], [0.01, 4.1, 9.57], [-2.05, 2.05, 9.57], [2.05, 4.1, 10.79], [0.0, 6.15, 12.3], [2.05, 4.1, 14.31], [0.0, 6.15, 15.8], [0.0, 4.1, 16.98], [-2.05, 2.05, 16.98], [2.05, 4.1, 18.17], [0.0, 6.15, 19.66], [2.05, 4.1, 21.67], [0.0, 6.15, 23.17], [0.0, 4.1, 24.37], [2.05, 6.15, 24.37], [2.05, 4.1, 25.54], [0.0, 6.15, 27.04], [0.0, 6.15, 39.25], [0.0, 2.05, 39.26], [-2.05, 5.5, 38.63], [-2.05, 2.71, 38.63], [0.66, 4.1, 38.63], [3.45, 4.1, 38.63], [0.0, 2.05, 37.43], [0.0, 6.15, 37.43], [2.05, 5.48, 36.2], [2.05, 2.73, 36.2], [-3.43, 4.1, 36.2], [-0.67, 4.1, 36.2], [0.0, 6.15, 34.95], [0.0, 2.05, 34.95], [-2.05, 5.45, 33.79], [-2.05, 2.75, 33.79], [0.7, 4.1, 33.79], [3.4, 4.1, 33.79], [0.0, 2.05, 32.56], [0.0, 6.15, 32.56], [2.05, 5.49, 31.38], [2.05, 2.71, 31.38], [-3.44, 4.1, 31.38], [-0.66, 4.1, 31.38], [0.0, 6.15, 30.18], [0.0, 2.05, 30.18], [-2.05, 5.52, 28.98], [-2.05, 2.68, 28.98], [0.63, 4.1, 28.98], [3.47, 4.1, 28.98]], "largest_force_eV_per_A": 0.057}, "run_times": ["structure search with the learned potential PET-MAD and D3 (66 atoms): 163 s on 16 vCPUs (AMD EPYC).", "r²SCAN+rVV10 potentials and edges of a bulk crystal in our DFT code (6 atoms): 11 s on 16 vCPUs (AMD EPYC).", "HSE06 band edges of a bulk crystal in our DFT code (6 atoms): 23 s on 16 vCPUs (AMD EPYC).", "r²SCAN+rVV10 relaxation of a slab in our DFT code, 7 runs (30 to 66 atoms): 39 to 931 s each on 16 vCPUs (AMD EPYC, Intel Xeon).", "r²SCAN+rVV10 single point of a slab in our DFT code, 7 runs (30 to 66 atoms): 35 to 249 s each on 16 vCPUs (Intel Xeon)."]}